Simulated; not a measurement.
{"subject": "Diffusion of C along the coincidence interface of Ir(111) with TiN(001)", "series": ["Solutes and the host's own atoms diffusing along the coincidence interface of Ir(111) with TiN(001), in which the moving element changes", "Diffusion of C along interfaces of Ir (fcc), in which the liner or cap changes"], "method": "Plane-wave PAW r²SCAN, at a cutoff of 570 eV, with no spin–orbit coupling, zero-point energy, tunnelling or entropy. The periodic cell has 184 sites and one defect, 9.8 Å from its images. Its size is fixed, as are the atoms at its second interface, 13.5 Å away through the Ir and 8.8 Å on the other side. The perfect crystal's cell has 108 sites, and meshes that are about as dense. A learned potential proposed the defect's forms and the hops between them, some of several atoms at once, from 4.5 Å into the Ir, where heights are negative, to 1.0 Å beyond the interface. The guest wasn't tried on the sites of the TiN or inside that, where it may lie lower. An optimiser of ours then relaxed on r²SCAN's forces the forms that might be lowest, and the forms and saddles of the lowest routes, aiming at 0.03 eV/Å, on 4 k-points and with a Gaussian smearing of 0.25 eV. Those runs had no spin. Hops in which atoms pass from site to site in a ring round the cell were left out. Each relaxed hop was traced from end to end, in steps that move no atom by more than about 1 Å, so a short one may have no points but its ends and its top. No frequencies were calculated. Each energy is a single point on 25 k-points, with a search for lower electronic states, extrapolated from a smearing of 0.15 eV. There the program solves a few k-points and interpolates to the rest, and the search's trials take a coarser mesh. The other methods are such single points on r²SCAN's deciding structures, on 25 k-points, scaled to their own volume of Ir: PBEsol (480 eV, lengths × 0.9959) and RPBE (480 eV, lengths × 1.011). Lengths, charges and moments are r²SCAN's. A route is a chain of hops that carries C on without end, at least partly along the named direction, and its migration barrier is its highest point over that defect's lowest form. Each activation energy counts from the lowest state in its own cell, so where the interface binds the mover it can have a higher one than the crystal and still carry more. An activation energy adds the cost of forming that defect from the lowest state of C in the same cell, with the host's atoms taken from or given to the perfect crystal. C was made to travel only as an interstitial.", "known_errors": "In random cases without a gap, a second search, twice as hard and on another potential, changed the easiest direction's value by 0.03 eV on average (2% of the mean value), and by over 0.1 eV in 4 of 32, and the other direction's by 0.02 eV on average (1% of the mean value), and by over 0.1 eV in 3 of 32. In tests, mostly of metals' grain boundaries, a new search in a cell of about twice the area changed the easiest direction's value by 0.15 eV on average (8% of the mean value), and by over 0.1 eV in 7 of 12, and the other direction's by 0.13 eV on average (6% of the mean value), and by over 0.1 eV in 3 of 11. One ordered boundary or interface at 0 K isn't a real one, which is more disordered and has many routes.", "lab_check": "This sort missed its lab check, of activation energies along wires' interfaces. Differences between liners or caps were off by 0.39 eV, or 128% of their measured size. Real liners and caps are often amorphous, and ours are crystals.", "clean_interface": {"method": "r²SCAN", "surface_cells_of_wire_and_partner": [16, 11], "angle_between_their_shortest_lattice_vectors_deg": 4.3, "wire_strain_percent": 0, "partner_principal_strains_percent": [3.6, 0.3], "wire_thickness_A": 13.5, "partner_thickness_A": 8.8, "wire_atoms_in_a_full_layer": 16, "wire_atoms_added_at_the_interface": 0, "wires_outer_layers": [{"atoms": 16, "spacing_from_the_partners_first_layer_A": 2.41}], "pairs_across_the_interface": {"Ir-N": {"shortest_A": 2.13, "within_2.54_A": {"pairs_per_nm2": 3.9, "mean_A": 2.17}}, "Ir-Ti": {"shortest_A": 2.52, "within_3.61_A": {"pairs_per_nm2": 42.0, "mean_A": 2.97}}}, "work_of_separation_J_m2": 2.15, "work_of_parting_one_layer_within_the_wire_J_m2": 4.03, "found_by": "learned potentials' searches over translations and the number of the wire's atoms, with the lowest forms relaxed in r²SCAN. The orientation and termination were chosen, and the interface was kept sharp."}, "in_the_perfect_crystal": [{"defect": "C on a site", "searched": {"PET-MAD": {"starts": 5, "forms": 1}, "r²SCAN": {"forms": 1}}, "forms": [{"form": "A", "C": {"neighbours_A": {"Ir": [1.99, 1.99, 1.99, 1.99, 2.05]}, "next_atom_beyond_those_A": 3.32, "Voronoi_volume_A3": 11.3, "from_the_nearest_Ir_site_A": 1.87, "Bader_charge_e": -0.59}, "over_the_lowest_form_eV": {"r²SCAN": 0.0}}], "lowest_form_over_the_lowest_state_of_C_here_eV": {"r²SCAN": 0.56, "PBEsol": 0.84, "RPBE": 0.58}}, {"defect": "C as an interstitial", "searched": {"PET-MAD": {"starts": 23, "forms": 2, "paths": 8}, "r²SCAN": {"forms": 2, "paths": 1}}, "forms": [{"form": "A", "C": {"neighbours_A": {"Ir": [2.03, 2.03, 2.03, 2.03, 2.03, 2.03]}, "next_atom_beyond_those_A": 3.37, "Voronoi_volume_A3": 8.4, "Bader_charge_e": -0.67}, "over_the_lowest_form_eV": {"r²SCAN": 0.0}}, {"form": "B", "C": {"neighbours_A": {"Ir": [1.9, 1.9, 1.9, 1.9]}, "next_atom_beyond_those_A": 3.2, "Voronoi_volume_A3": 10.2, "Bader_charge_e": -0.52}, "over_the_lowest_form_eV": {"r²SCAN": 0.63}}], "lowest_form_over_the_lowest_state_of_C_here_eV": {"r²SCAN": 0.0, "PBEsol": 0.0, "RPBE": 0.0}, "main_hops": [{"hop": 1, "between_forms": ["A", "B"], "atoms_that_move_A": [["C", 1.66]], "C_at_the_top": {"neighbours_A": {"Ir": [1.85, 1.85, 1.85]}, "next_atom_beyond_those_A": 2.44, "Voronoi_volume_A3": 9.5, "Bader_charge_e": -0.49}, "top_over_its_two_ends_eV": {"r²SCAN": [1.55, 0.92]}, "top_over_the_lowest_form_eV": {"r²SCAN": 1.55}}], "lowest_route_in_any_direction": {"hops_in_a_repeat": 2, "repeat_A": 2.72, "highest_hop": 1, "migration_barrier_eV": {"r²SCAN": 1.55, "PBEsol": 1.73, "RPBE": 1.49}}}], "at_the_interface": [{"defect": "C on a site", "searched": {"PET-MAD": {"starts": 48, "forms": 31}, "r²SCAN": {"forms": 1}}, "forms": [{"form": "A", "C": {"height_A": 0.01, "neighbours_A": {"N": [1.39]}, "next_atom_beyond_those_A": 2.02, "Voronoi_volume_A3": 10.8, "from_the_nearest_Ir_site_A": 1.97, "Bader_charge_e": -0.23}, "over_the_lowest_form_eV": {"r²SCAN": 0.0}}], "lowest_form_over_the_lowest_state_of_C_here_eV": {"r²SCAN": 1.82, "PBEsol": 2.08, "RPBE": 1.76}}, {"defect": "C as an interstitial", "searched": {"PET-MAD": {"starts": 224, "forms": 92, "paths": 1015}, "r²SCAN": {"forms": 30, "paths": 20, "further_tops_looked_at": 23}}, "forms": [{"form": "A", "C": {"height_A": -0.02, "neighbours_A": {"N": [1.36]}, "next_atom_beyond_those_A": 2.01, "Voronoi_volume_A3": 8.6, "Bader_charge_e": 0.0}, "over_the_lowest_form_eV": {"r²SCAN": 0.0}}, {"form": "B", "C": {"height_A": -0.01, "neighbours_A": {"N": [1.35]}, "next_atom_beyond_those_A": 2.03, "Voronoi_volume_A3": 8.6, "Bader_charge_e": 0.01}, "over_the_lowest_form_eV": {"r²SCAN": 0.06}}, {"form": "C", "C": {"height_A": -0.01, "neighbours_A": {"N": [1.35]}, "next_atom_beyond_those_A": 2.01, "Voronoi_volume_A3": 8.6, "Bader_charge_e": 0.01}, "over_the_lowest_form_eV": {"r²SCAN": 0.06}}, {"form": "D", "C": {"height_A": -0.01, "neighbours_A": {"N": [1.35]}, "next_atom_beyond_those_A": 1.98, "Voronoi_volume_A3": 8.5, "Bader_charge_e": 0.0}, "over_the_lowest_form_eV": {"r²SCAN": 0.42}}, {"form": "E", "C": {"height_A": 0.0, "neighbours_A": {"N": [1.36]}, "next_atom_beyond_those_A": 1.95, "Voronoi_volume_A3": 8.5, "Bader_charge_e": -0.07}, "over_the_lowest_form_eV": {"r²SCAN": 0.99}}, {"form": "F", "C": {"height_A": -0.41, "neighbours_A": {"Ir": [1.89, 1.97, 1.99], "Ti": [2.0]}, "next_atom_beyond_those_A": 2.44, "Voronoi_volume_A3": 9.5, "Bader_charge_e": -0.75}, "over_the_lowest_form_eV": {"r²SCAN": 1.21}}, {"form": "G", "C": {"height_A": -0.42, "neighbours_A": {"Ir": [1.92, 1.94, 1.96], "Ti": [2.04], "N": [2.35]}, "next_atom_beyond_those_A": 2.86, "Voronoi_volume_A3": 9.7, "Bader_charge_e": -0.69}, "over_the_lowest_form_eV": {"r²SCAN": 1.29}}, {"form": "H", "C": {"height_A": -0.37, "neighbours_A": {"Ir": [1.92, 1.95, 1.97], "Ti": [2.03]}, "next_atom_beyond_those_A": 2.36, "Voronoi_volume_A3": 9.5, "Bader_charge_e": -0.72}, "over_the_lowest_form_eV": {"r²SCAN": 1.54}}, {"form": "I", "C": {"height_A": -0.33, "neighbours_A": {"Ir": [1.92, 1.93, 2.04], "Ti": [2.14, 2.16], "N": [2.26]}, "next_atom_beyond_those_A": 2.72, "Voronoi_volume_A3": 9.2, "Bader_charge_e": -0.81}, "over_the_lowest_form_eV": {"r²SCAN": 1.93}}], "lowest_form_over_the_lowest_state_of_C_here_eV": {"r²SCAN": 0.0, "PBEsol": 0.0, "RPBE": 0.0}, "main_hops": [{"hop": 1, "between_forms": ["I", "E"], "atoms_that_move_A": [["C", 0.69]], "C_at_the_top": {"height_A": -0.24, "neighbours_A": {"Ir": [1.96, 1.96, 2.0], "N": [1.97], "Ti": [2.14, 2.26]}, "next_atom_beyond_those_A": 2.82, "Voronoi_volume_A3": 9.0, "Bader_charge_e": -0.73}, "top_over_its_two_ends_eV": {"r²SCAN": [0.08, 1.02]}, "top_over_the_lowest_form_eV": {"r²SCAN": 2.01}}, {"hop": 2, "between_forms": ["F", "D"], "atoms_that_move_A": [["C", 1.65]], "C_at_the_top": {"height_A": -0.34, "neighbours_A": {"Ir": [1.88, 1.92, 2.26], "Ti": [2.13, 2.22], "N": [2.2]}, "next_atom_beyond_those_A": 2.74, "Voronoi_volume_A3": 9.3, "Bader_charge_e": -0.76}, "top_over_its_two_ends_eV": {"r²SCAN": [0.83, 1.62]}, "top_over_the_lowest_form_eV": {"r²SCAN": 2.04}}, {"hop": 3, "between_forms": ["G", "I"], "atoms_that_move_A": [["C", 1.23]], "C_at_the_top": {"height_A": -0.39, "neighbours_A": {"Ir": [1.87, 1.91, 2.3], "Ti": [2.08, 2.28]}, "next_atom_beyond_those_A": 2.41, "Voronoi_volume_A3": 9.4, "Bader_charge_e": -0.78}, "top_over_its_two_ends_eV": {"r²SCAN": [0.75, 0.11]}, "top_over_the_lowest_form_eV": {"r²SCAN": 2.04}}, {"hop": 4, "between_forms": ["H", "C"], "atoms_that_move_A": [["C", 1.63]], "C_at_the_top": {"height_A": -0.17, "neighbours_A": {"Ir": [1.87, 1.93], "Ti": [2.01], "N": [2.05]}, "next_atom_beyond_those_A": 2.49, "Voronoi_volume_A3": 9.3, "Bader_charge_e": -0.65}, "top_over_its_two_ends_eV": {"r²SCAN": [0.67, 2.14]}, "top_over_the_lowest_form_eV": {"r²SCAN": 2.21}}], "lowest_route_along_[-101]": {"hops_in_a_repeat": 10, "repeat_A": {"[-101]": 2.72, "[1-21]": 9.42}, "highest_hop": 4, "migration_barrier_eV": {"r²SCAN": 2.21, "PBEsol": 2.38, "RPBE": 2.07}}, "lowest_route_along_[1-21]": {"hops_in_a_repeat": 10, "repeat_A": {"[-101]": 2.72, "[1-21]": 9.42}, "highest_hop": 4, "migration_barrier_eV": {"r²SCAN": 2.21, "PBEsol": 2.38, "RPBE": 2.07}}}], "result": {"in the perfect crystal": {"carried_in_r²SCAN_by": "C as an interstitial", "activation_energy_eV": {"r²SCAN": 1.55, "PBEsol": 1.73, "RPBE": 1.49}}, "along [-101]": {"carried_in_r²SCAN_by": "C as an interstitial", "activation_energy_eV": {"r²SCAN": 2.21, "PBEsol": 2.38, "RPBE": 2.07}}, "along [1-21]": {"carried_in_r²SCAN_by": "C as an interstitial", "activation_energy_eV": {"r²SCAN": 2.21, "PBEsol": 2.38, "RPBE": 2.07}}, "segregation_energy_eV_negative_if_bound": {"r²SCAN": -2.37, "PBEsol": -2.59, "RPBE": -2.21}, "easiest_top_over_the_lowest_state_in_the_perfect_crystal_eV": {"r²SCAN": -0.16, "PBEsol": -0.21, "RPBE": -0.14}, "easiest_direction_less_the_perfect_crystal_eV": {"r²SCAN": 0.66, "PBEsol": 0.65, "RPBE": 0.58}, "agreement": "The methods agree on the sign. In r²SCAN, PBEsol and RPBE the activation energy is higher along the interface. They span 0.08 eV, or 12% of the largest.", "with_the_segregation_energy_counted": {"about": "That difference plus the segregation energy is the change in the activation energy of the flux of C, while it's dilute and in equilibrium with the perfect crystal. A strongly bound one soon fills its sites, and then gains less.", "easiest_direction_less_the_perfect_crystal_eV": {"r²SCAN": -1.71, "PBEsol": -1.94, "RPBE": -1.62}, "agreement": "The methods agree on the sign. In r²SCAN, PBEsol and RPBE that flux has a lower activation energy along the interface. They span 0.32 eV, or 16% of the largest."}, "log10_rates": {"about": "The common logarithm of (kT/h) exp(−E/kT), per second, with that activation energy as E. The prefactor is assumed, and entropies and correlation are left out, so it may be off by a few powers of ten.", "at_100_C": {"easiest direction": {"r²SCAN": -17.0, "PBEsol": -19.3, "RPBE": -15.1, "spread": 4.2}, "perfect crystal": {"r²SCAN": -8.0, "PBEsol": -10.5, "RPBE": -7.2, "spread": 3.3}}, "at_400_C": {"easiest direction": {"r²SCAN": -3.4, "PBEsol": -4.7, "RPBE": -2.4, "spread": 2.3}, "perfect crystal": {"r²SCAN": 1.5, "PBEsol": 0.2, "RPBE": 2.0, "spread": 1.8}}}}, "structures": {"of": "C as an interstitial, at the interface, relaxed in r²SCAN", "cell_A": [[-2.7187, 9.4178, 0.0], [-10.8748, 0.0, 0.0], [0.2571, 1.3973, 22.3014]], "interface_at_z_A": 11.15, "symbols": "Ir Ir Ir Ir Ir Ir Ir Ir Ir Ir Ir Ir Ir Ir Ir Ir Ti N Ti N Ti N Ti N Ti N Ti N Ti N Ti N Ti N Ti N Ti N Ir Ir Ir Ir Ir Ir Ir Ir Ir Ir Ir Ir Ir Ir Ir Ir Ir Ir Ir Ir Ir Ir Ir Ir Ir Ir Ir Ir Ir Ir Ir Ir Ir Ir Ir Ir Ir Ir Ir Ir Ir Ir Ir Ir Ir Ir Ir Ir Ir Ir Ir Ir Ir Ir Ir Ir Ir Ir Ir Ir Ir Ir Ir Ir Ir Ir Ir Ir Ir Ir Ir Ir Ir Ir Ir Ir Ir Ir Ir Ir N N N N N N N N N N N Ti Ti Ti Ti Ti Ti Ti Ti Ti Ti Ti Ti N Ti N Ti N Ti N Ti N Ti N Ti N Ti N Ti N Ti N Ti N Ti N Ti N Ti N Ti N Ti N Ti N Ti N Ti N Ti N Ti N Ti N C", "lowest_form_A": [[5.64, -7.23, 20.87], [4.22, -4.86, 20.9], [2.88, -2.5, 21.18], [1.54, -0.16, 21.24], [8.39, -7.2, 21.12], [6.99, -4.83, 21.12], [5.62, -2.49, 21.13], [4.29, -0.17, 20.91], [11.13, -7.21, 20.89], [9.7, -4.83, 20.84], [8.35, -2.45, 20.89], [7.03, -0.14, 21.14], [2.91, -7.22, 21.27], [12.44, -4.86, 21.28], [11.09, -2.5, 21.24], [9.74, -0.16, 21.19], [8.0, -3.96, 18.77], [10.11, -4.37, 18.76], [10.46, -2.0, 18.84], [1.76, -2.56, 18.61], [9.67, -6.52, 18.77], [11.78, -6.96, 18.81], [12.21, -4.51, 18.84], [3.54, -5.06, 18.79], [3.95, -3.01, 18.84], [5.96, -3.45, 18.52], [8.66, 0.41, 18.85], [10.9, -0.01, 18.61], [3.19, -7.45, 18.81], [5.22, -7.68, 18.72], [5.65, -5.52, 18.77], [7.66, -6.02, 18.47], [2.19, -0.53, 18.81], [4.23, -0.82, 18.7], [7.31, -8.08, 18.77], [6.63, 0.84, 18.51], [6.28, -1.28, 18.84], [8.4, -1.81, 18.75], [3.98, 0.01, 0.94], [5.33, -7.06, 0.95], [3.98, -4.7, 1.04], [2.64, -2.32, 1.09], [6.73, 0.06, 1.0], [8.09, -7.03, 0.98], [6.73, -4.68, 0.99], [5.35, -2.34, 1.01], [9.44, 0.02, 1.09], [10.78, -7.05, 1.04], [9.42, -4.68, 1.01], [8.08, -2.31, 1.04], [1.29, 0.04, 1.1], [2.66, -7.03, 1.12], [12.17, -4.7, 1.14], [10.81, -2.35, 1.13], [5.35, -0.75, 3.2], [6.72, -7.82, 3.21], [5.37, -5.47, 3.22], [4.01, -3.1, 3.26], [8.06, -0.76, 3.25], [9.41, -7.82, 3.23], [8.06, -5.47, 3.21], [6.71, -3.11, 3.22], [10.81, -0.76, 3.28], [12.16, -7.82, 3.26], [10.78, -5.47, 3.26], [9.41, -3.12, 3.26], [2.66, -0.75, 3.27], [4.03, -7.81, 3.29], [2.67, -5.46, 3.31], [1.31, -3.11, 3.3], [6.69, -1.53, 5.46], [8.05, -8.59, 5.47], [6.71, -6.24, 5.48], [5.36, -3.89, 5.5], [9.43, -1.54, 5.43], [10.78, -8.6, 5.42], [9.42, -6.24, 5.44], [8.05, -3.89, 5.46], [1.3, -1.52, 5.49], [2.66, -8.59, 5.47], [12.16, -6.24, 5.46], [10.8, -3.89, 5.44], [4.0, -1.53, 5.51], [5.38, -8.59, 5.51], [4.03, -6.24, 5.52], [2.67, -3.88, 5.53], [8.07, -2.3, 7.62], [6.71, 0.06, 7.62], [8.07, -7.01, 7.68], [6.72, -4.68, 7.7], [10.79, -2.32, 7.6], [9.43, 0.03, 7.61], [10.8, -7.03, 7.61], [9.44, -4.66, 7.62], [2.65, -2.3, 7.79], [1.29, 0.05, 7.68], [2.65, -7.01, 7.65], [12.16, -4.65, 7.67], [5.35, -2.33, 7.71], [4.0, 0.04, 7.77], [5.39, -7.02, 7.8], [4.03, -4.66, 7.81], [9.37, -3.11, 9.87], [8.03, -0.74, 9.83], [9.47, -7.82, 9.83], [8.13, -5.46, 9.86], [12.11, -3.12, 9.9], [10.76, -0.69, 9.85], [12.17, -7.81, 9.82], [10.82, -5.49, 9.83], [3.98, -3.12, 10.19], [2.61, -0.73, 10.18], [3.97, -7.84, 9.9], [2.59, -5.49, 9.88], [6.74, -3.09, 9.88], [5.37, -0.75, 9.9], [6.79, -7.84, 10.18], [5.37, -5.49, 10.23], [3.86, -3.04, 12.37], [6.34, -1.37, 12.53], [5.54, -5.6, 12.37], [8.05, -3.92, 12.57], [10.53, -2.2, 12.48], [7.26, -8.14, 12.32], [9.77, -6.44, 12.56], [12.21, -4.74, 12.61], [8.78, 0.43, 12.54], [3.02, -7.23, 12.57], [2.14, -0.5, 12.33], [1.86, -2.65, 12.4], [4.26, -0.87, 12.28], [3.41, -5.22, 12.3], [5.93, -3.48, 12.3], [8.28, -1.87, 12.17], [5.14, -7.72, 12.27], [7.68, -6.07, 12.29], [10.1, -4.46, 12.15], [6.76, 0.72, 12.25], [11.84, -6.76, 12.14], [10.77, 0.24, 12.28], [3.85, -3.03, 14.52], [5.94, -3.47, 14.46], [6.32, -1.32, 14.49], [8.42, -1.75, 14.51], [5.53, -5.59, 14.48], [7.66, -6.03, 14.44], [8.06, -3.92, 14.49], [10.14, -4.32, 14.57], [10.51, -2.14, 14.51], [1.74, -2.6, 14.48], [7.28, -8.16, 14.46], [6.68, 0.82, 14.44], [9.81, -6.5, 14.5], [11.85, -6.88, 14.6], [12.24, -4.72, 14.56], [3.46, -5.15, 14.54], [8.78, 0.4, 14.5], [10.88, -0.02, 14.45], [3.07, -7.31, 14.57], [5.18, -7.73, 14.45], [2.1, -0.46, 14.45], [4.21, -0.88, 14.45], [5.93, -3.4, 16.58], [8.06, -3.88, 16.63], [8.41, -1.76, 16.64], [10.5, -2.17, 16.64], [7.66, -6.04, 16.54], [9.77, -6.45, 16.64], [10.14, -4.3, 16.68], [12.24, -4.74, 16.72], [1.77, -2.55, 16.59], [3.85, -3.0, 16.63], [6.68, 0.77, 16.58], [8.77, 0.38, 16.67], [11.87, -6.87, 16.74], [3.08, -7.28, 16.71], [3.46, -5.17, 16.69], [5.56, -5.59, 16.59], [10.86, -0.02, 16.61], [2.12, -0.44, 16.6], [5.2, -7.74, 16.58], [7.28, -8.15, 16.58], [4.22, -0.84, 16.57], [6.31, -1.31, 16.64], [10.68, -2.24, 11.13]], "top_of_the_easiest_route_A": [[5.64, -7.23, 20.87], [4.22, -4.86, 20.9], [2.88, -2.5, 21.18], [1.54, -0.16, 21.24], [8.39, -7.2, 21.12], [6.99, -4.83, 21.12], [5.62, -2.49, 21.13], [4.29, -0.17, 20.91], [11.13, -7.21, 20.89], [9.7, -4.83, 20.84], [8.35, -2.45, 20.89], [7.03, -0.14, 21.14], [2.91, -7.22, 21.27], [12.44, -4.86, 21.28], [11.09, -2.5, 21.24], [9.74, -0.16, 21.19], [8.0, -3.96, 18.77], [10.11, -4.37, 18.76], [10.46, -2.0, 18.84], [1.76, -2.56, 18.61], [9.67, -6.52, 18.77], [11.78, -6.96, 18.81], [12.21, -4.51, 18.84], [3.54, -5.06, 18.79], [3.95, -3.01, 18.84], [5.96, -3.45, 18.52], [8.66, 0.41, 18.85], [10.9, -0.01, 18.61], [3.19, -7.45, 18.81], [5.22, -7.68, 18.72], [5.65, -5.52, 18.77], [7.66, -6.02, 18.47], [2.19, -0.53, 18.81], [4.23, -0.82, 18.7], [7.31, -8.08, 18.77], [6.63, 0.84, 18.51], [6.28, -1.28, 18.84], [8.4, -1.81, 18.75], [3.97, -0.02, 0.92], [5.32, -7.08, 0.94], [3.97, -4.73, 1.02], [2.63, -2.34, 1.09], [6.72, 0.03, 1.0], [8.08, -7.05, 0.98], [6.72, -4.71, 0.99], [5.34, -2.36, 1.0], [9.43, -0.0, 1.08], [10.78, -7.08, 1.03], [9.41, -4.7, 1.0], [8.07, -2.34, 1.03], [1.28, 0.02, 1.1], [2.65, -7.06, 1.12], [12.16, -4.72, 1.13], [10.8, -2.37, 1.13], [5.34, -0.79, 3.19], [6.7, -7.86, 3.19], [5.35, -5.51, 3.2], [4.0, -3.14, 3.25], [8.05, -0.8, 3.24], [9.4, -7.86, 3.22], [8.05, -5.51, 3.2], [6.7, -3.15, 3.2], [10.8, -0.79, 3.27], [12.14, -7.86, 3.26], [10.77, -5.51, 3.25], [9.4, -3.16, 3.25], [2.64, -0.78, 3.27], [4.01, -7.84, 3.29], [2.66, -5.49, 3.3], [1.29, -3.15, 3.29], [6.68, -1.6, 5.4], [8.04, -8.65, 5.44], [6.68, -6.3, 5.45], [5.32, -3.94, 5.46], [9.43, -1.59, 5.42], [10.78, -8.65, 5.42], [9.41, -6.3, 5.43], [8.04, -3.95, 5.43], [1.28, -1.58, 5.49], [2.64, -8.64, 5.46], [12.16, -6.29, 5.45], [10.79, -3.94, 5.44], [3.98, -1.58, 5.49], [5.36, -8.64, 5.51], [4.0, -6.29, 5.52], [2.64, -3.93, 5.52], [8.05, -2.37, 7.58], [6.68, -0.03, 7.56], [8.05, -7.08, 7.6], [6.68, -4.73, 7.64], [10.78, -2.38, 7.62], [9.42, -0.04, 7.6], [10.78, -7.1, 7.6], [9.41, -4.73, 7.6], [2.64, -2.36, 7.8], [1.27, -0.02, 7.69], [2.63, -7.08, 7.65], [12.14, -4.73, 7.65], [5.33, -2.39, 7.67], [3.98, -0.03, 7.75], [5.38, -7.08, 7.81], [4.01, -4.72, 7.8], [9.4, -3.15, 9.82], [8.02, -0.86, 9.77], [9.5, -7.99, 9.76], [8.05, -5.44, 9.79], [12.04, -3.19, 9.86], [10.7, -0.82, 9.85], [12.17, -7.88, 9.85], [10.81, -5.52, 9.84], [3.92, -3.18, 10.26], [2.53, -0.83, 10.17], [3.94, -7.91, 9.89], [2.56, -5.56, 9.87], [6.7, -3.16, 9.85], [5.34, -0.85, 9.88], [6.68, -7.93, 10.1], [5.3, -5.55, 10.23], [3.86, -3.0, 12.38], [6.38, -1.3, 12.52], [5.56, -5.54, 12.37], [8.08, -3.86, 12.57], [10.52, -2.17, 12.58], [7.2, -8.17, 12.41], [9.91, -6.31, 12.62], [12.25, -4.68, 12.61], [8.78, 0.41, 12.53], [3.05, -7.2, 12.58], [2.12, -0.45, 12.33], [1.7, -2.54, 12.29], [4.21, -0.78, 12.26], [3.42, -5.14, 12.29], [5.97, -3.4, 12.29], [8.48, -1.83, 12.11], [5.12, -7.68, 12.28], [7.66, -5.99, 12.45], [10.2, -4.25, 12.12], [6.8, 0.7, 12.34], [11.91, -6.7, 12.14], [10.81, 0.14, 12.26], [3.84, -2.98, 14.46], [5.94, -3.43, 14.45], [6.32, -1.31, 14.48], [8.43, -1.72, 14.56], [5.52, -5.54, 14.49], [7.68, -6.0, 14.48], [8.08, -3.85, 14.5], [10.15, -4.27, 14.61], [10.51, -2.1, 14.5], [1.74, -2.56, 14.48], [7.27, -8.14, 14.45], [6.69, 0.85, 14.44], [9.82, -6.44, 14.5], [11.88, -6.86, 14.61], [12.26, -4.66, 14.56], [3.46, -5.11, 14.53], [8.81, 0.43, 14.51], [10.89, 0.01, 14.47], [3.06, -7.28, 14.55], [5.18, -7.7, 14.47], [2.09, -0.45, 14.49], [4.21, -0.86, 14.45], [5.93, -3.37, 16.58], [8.06, -3.86, 16.64], [8.41, -1.74, 16.66], [10.5, -2.15, 16.69], [7.66, -6.02, 16.54], [9.79, -6.43, 16.65], [10.15, -4.27, 16.7], [12.25, -4.73, 16.73], [1.77, -2.53, 16.62], [3.85, -2.98, 16.61], [6.69, 0.78, 16.58], [8.78, 0.4, 16.67], [11.87, -6.84, 16.75], [3.09, -7.27, 16.7], [3.47, -5.16, 16.69], [5.55, -5.57, 16.6], [10.87, -0.01, 16.62], [2.13, -0.42, 16.62], [5.2, -7.72, 16.6], [7.28, -8.14, 16.59], [4.22, -0.82, 16.58], [6.32, -1.3, 16.64], [8.77, -6.78, 10.98]]}, "run_times": ["search for forms and paths on the learned potential PET-MAD, 20 runs (108 to 185 atoms): 2 to 3,836 s each on 8 vCPUs (AMD EPYC, Intel Xeon).", "search for forms and paths on the learned potential PET-MAD (185 atoms): 5,646 s on 16 vCPUs (AMD EPYC).", "force constants on the learned potential PET-MAD, from which DFT's optimiser starts, 16 runs (184 to 185 atoms): 63 to 473 s each on 8 vCPUs (AMD EPYC, Intel Xeon).", "r²SCAN relaxations of forms, paths and saddles in the DFT code, 19 runs (184 to 185 atoms): 35 to 290 s each on one H100.", "r²SCAN single point, with a search for lower electronic states, in the DFT code, 14 runs (184 to 185 atoms): 55 to 66 s each on one H100.", "PBEsol stresses of the perfect crystal, for its lattice, in the DFT code (1 atoms): 5 s on 16 vCPUs (AMD EPYC).", "PBEsol single point, with a search for lower electronic states, in the DFT code, 7 runs (108 to 185 atoms): 22 to 47 s each on one H100.", "RPBE stresses of the perfect crystal, for its lattice, in the DFT code (1 atoms): 5 s on 16 vCPUs (AMD EPYC).", "RPBE single point, with a search for lower electronic states, in the DFT code, 7 runs (108 to 185 atoms): 29 to 37 s each on one H100.", "r²SCAN single point, with a search for lower electronic states, in the DFT code, 2 runs (108 to 184 atoms): 49 to 58 s each on one H200.", "PBEsol single point, with a search for lower electronic states, in the DFT code, 2 runs (108 to 184 atoms): 20 to 29 s each on one H200.", "RPBE single point, with a search for lower electronic states, in the DFT code, 2 runs (108 to 184 atoms): 27 to 30 s each on one H200.", "r²SCAN relaxations of forms, paths and saddles in the DFT code, 4 runs (108 to 109 atoms): 224 to 365 s each on 8 vCPUs (AMD EPYC).", "r²SCAN single point, with a search for lower electronic states, in the DFT code, 4 runs (108 to 109 atoms): 472 to 705 s each on 16 vCPUs (AMD EPYC 9755, Intel Xeon 6975P-C)."]}